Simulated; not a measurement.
{"formula": "BaCa4Si3", "space_group": "P4/mmm", "property": "plasma frequency and Fermi velocity", "method": {"name": "r²SCAN", "program": "The DFT code and BoltzTraP2 26.3.1", "known_error": "In our tests on 28 metals, its plasma frequencies missed the measured ones by 13% in the median and were mostly too high, most of all in the magnets Fe and FeSn, at 1.7 and 2.6 times the measured."}, "notes": ["BoltzTraP2 interpolated the bands from 220 irreducible k-points. The sums over the Fermi surface are at 300 K, without spin–orbit coupling. The plasma frequency is Drude's, unscreened. All electrons are taken to have one mean free path λ, which isn't calculated. Correlations that make electrons heavier are left out."], "structure": {"cell": {"a": 5.022, "c": 9.575}, "sites": [["Ba", "1a", 0, 0, 0], ["Ca", "4i", 0, 0.5, 0.3144], ["Si", "1b", 0, 0, 0.5], ["Si", "2h", 0.5, 0.5, 0.1268]], "relaxed_in": "r²SCAN", "starting_structure": "a guess, made by putting other elements into another crystal's structure, and relaxing or resizing it with learned potentials"}, "values": {"plasma_frequency_eV": 1.53, "rms_fermi_velocity_1e5_m_per_s": 2.47, "resistivity_times_mean_free_path_1e-16_ohm_m2": 54.9, "lowest_plasma_frequency_eV": 0.85, "highest_plasma_frequency_eV": 1.78, "resistivity_times_mean_free_path_along_best_axis_1e-16_ohm_m2": 41.1, "resistivity_times_mean_free_path_along_worst_axis_1e-16_ohm_m2": 166}, "ground_state": {"method": "r²SCAN", "program": "dft", "energy_above_hull_meV_per_atom": 87, "magnetic_order": "none"}, "notes_on_the_results": {"notes": ["The plasma frequency is 1.78 eV in the ab plane and 0.85 along c, with a root mean square of 1.53. On their own k-mesh, these sums have 0.45 states per eV and atom at the Fermi level.", "The resistivity times λ is 41.1 × 10⁻¹⁶ Ω m² in the ab plane and 166 along c, with a harmonic mean of 54.9."]}, "run_times": {"this_property": ["r²SCAN single point with band energies (8 atoms, 192 k-points, bands at 40 k-points): 14 s on 4 vCPUs (Intel Xeon).", "r²SCAN single point with band energies, 4 runs (8 atoms, 192 k-points): from 6 s (bands at 105 k-points) to 9 s (bands at 320 k-points) on 16 vCPUs (AMD EPYC), summing to 30 s.", "BoltzTraP2, band interpolation and Boltzmann transport, 3 runs (8 atoms, 4 bands): from 2 s (40 irreducible k-points) to 3 s (220 irreducible k-points) on 4 vCPUs (AMD EPYC), summing to 7 s.", "Together these used 9.4 vCPU-minutes."]}}